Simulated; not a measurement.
{"formula": "Sr2SnTe2S2", "space_group": "P2_1/m", "property": "band gap", "method": {"name": "HSE06, without phonons or spin–orbit coupling, but for the values that name the coupling", "program": "dft"}, "notes": ["HSE06's band edges were sought on its k-mesh, at points where the ground state's bands lie at or near their edges, and where its own levels pointed to a narrower gap. So a place that symmetry doesn't fix is usually taken from those bands, and is only rough.", "The change that spin–orbit coupling makes to the gap is from HSE06 made self-consistent with it.", "In our tests on 16 gaps under 4 eV, HSE06 with the coupling was 0.2 eV narrower than measured on average, and it can be 1 eV narrower in an ionic crystal.", "Coordinates of k are in the reciprocal axes of the conventional cell."], "caution": "The crystal's structure or ground state is in some doubt; see the notes after the results.", "values": {"band_gap_eV": 0.94, "gap_type": "indirect", "valence_top_at": "Γ", "conduction_bottom_at": "zone-boundary point k = (0.5, 0, 0)", "least_direct_gap_eV": 1.21, "least_direct_gap_at": "near k = (0.13, 0, 0.01)", "band_gap_with_spin_orbit_eV": 0.86, "least_direct_gap_with_spin_orbit_eV": 1.13}, "structure": {"cell": {"a": 7.359, "b": 6.994, "c": 8.563, "beta": 106.45}, "sites": [["Sr", "2e", 0.2117, 0.25, 0.0574], ["Sr", "2e", 0.1758, 0.25, 0.5411], ["Sn", "2e", 0.7519, 0.25, 0.1825], ["Te", "2e", 0.5975, 0.25, 0.4313], ["Te", "2e", 0.5726, 0.25, 0.8619], ["S", "4f", 0.012, 0.4976, 0.7614]], "relaxed_in": "r²SCAN+rVV10", "starting_structure": "a guess, made by putting other elements into a known structure and scaling its cell"}, "ground_state": {"method": "r²SCAN+rVV10", "program": "dft", "energy_above_hull_meV_per_atom": 85, "band_gap_eV": 0.56, "band_gap_with_spin_orbit_eV": 0.5, "magnetic_order": "none"}, "notes_on_the_results": {"notes": ["The remaining notes are on the crystal's structure and ground state.", "The crystal's relaxation moved far from the starting structure."], "on_the_method": {"known_error": "In our tests on 27 semiconductors to which it gave under 1 eV, HSE06 missed the measured gap by 0.2 eV on average."}}, "run_times": {"this_property": ["HSE06 single point with band energies (14 atoms, 36 k-points, bands at 5 k-points): 38 s on 32 vCPUs (AMD EPYC).", "HSE06 single point with band energies (14 atoms, 12 k-points, bands at 2 k-points): 22 s on 16 vCPUs (AMD EPYC).", "HSE06+SOC single point with band energies (14 atoms, 12 k-points, bands at 2 k-points): 76 s on 32 vCPUs (AMD EPYC).", "Together these used 67 vCPU-minutes."]}}